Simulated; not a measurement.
{"property": "cleavage with guests", "host": "MoSi2", "host_structure": "C11b", "plane": "(0 0 1)", "guest": "Re on Mo sites", "coverage": "2.44 per nm², which is 1 in 4 of the plane's own cells", "series": ["The cleavage of C11b MoSi2 on (0 0 1), with guests on Mo sites, 1 in 4 cells", "The cleavage of C11b MoSi2 on (0 0 1), with Re on Mo sites"], "definition": "The guests lie in an ordered sheet at the cut. The work of separation is the energy to part the crystal at a cut, per unit area, and so is the sum of the two new faces' energies. The rigid one moves the two sides apart with no atom relaxed, and the traction is its slope with the opening. The relaxed work's change for each guest is the guest's energy on the new face less that in the crystal, which is the segregation energy in Rice and Wang's theory of embrittlement. A negative one weakens the crystal. The number of guests is fixed, as in a fast fracture, and every cell is neutral. The relaxed work takes them from their lowest form in the crystal to their lowest on a face, and the rigid one parts the crystal as it has relaxed around them. The rigid values are those of one cut. The cut one layer further along, or one that leaves the guests on the other half, can be weaker. Other defects of the same atoms in the crystal, such as an interstitial guest beside a vacancy, weren't searched, and may be lower. The z axis is the plane's normal, so a slab's upper face is (0 0 1).", "method": "r²SCAN in VASP 6.6.1 (a patched build), on 36 sites that are 11.7 Å thick, in a cell of 6.40 × 6.40 Å, with about 12.5 Å of vacuum once they're apart. The learned potential PET-MAD ranked the plane's cuts, of which r²SCAN's lowest was taken, and searched the clean faces for a reconstruction in this cell. It then relaxed the guest from the faces' outermost Mo sites, and from each sort of Mo site in the crystal, in 22 relaxations. r²SCAN relaxed the lowest forms, and every value and structure here is DFT's. In the crystal the plane's lattice and the cell's lean were held, and its height relaxed on the coarser mesh, so the traction at no opening isn't quite zero. Moments were tried with the guest in the crystal and on a face. In the guest's relaxations, the host's own atoms were given moments only on a face whose clean form has some. Proposed forms in which a layer peels off were left out, since in a metastable crystal they begin another phase. So were clean faces on which the search's heat or hard shakes had put an atom on another element's site, or sunk one metal below another, which takes diffusion. The slab's middle, with 12 of its atoms, was held as in the crystal. The rest was relaxed on 16 k-points, and the energy is on 49 k-points, with Methfessel–Paxton smearing of 0.2 eV and, where its faces differ, a dipole correction. A relaxation had that only if the slab has a gap and its two vacuum levels differ by over 1 eV. The closed cell has the same points in the plane, and its cut was opened by lengthening its third vector, with fewer points along that as it opens, which can move the curve's tail by up to 3% of the work. All values are from plane waves to 600 eV and the PAW datasets Mo_sv_GW, Si and Re_sv_GW (but Re_pv in PBEsol). Stresses were corrected for the basis's Pulay stress. Moments, parallel on each face, were tried on any d elements among the atoms that lose bonds. A magnetic state is given if it's over 4 meV lower, so where moments are just setting in, a traction can be too high by a few per cent of the peak. PBEsol, RPBE and r²SCAN+rVV10 repeated the key energies, and the traction at r²SCAN's peak, as single points on its structures, strained to their own lattices, but for r²SCAN+rVV10, which is on r²SCAN's. The other functionals had the starting moments of r²SCAN's magnetic states, and tried no others. Bader's charges are from critic2. Neighbours are listed out to 3.14 Å, or to 1.22 times the nearest one's distance if that is more, and gaps are those on the k-mesh. There is no spin–orbit coupling, zero-point motion or temperature.", "known_errors": "Values of this sort haven't been checked against measurements. In a few tests, a finer k-mesh, a thicker slab or single points in a second code, our DFT code, moved a guest's change in the relaxed work by about 0.01 eV, or under 1% of its cell's work. A harder search of 9 random cases moved none by over 0.01 eV. Those forms are included, but a face, or a guest on a site, may have a lower one too. The changes in the rigid work and the traction depend far more on the guest's form, and on how it lies to the cut: with N in AlN, two equally low forms give the first as 0.0 and −1.0 eV. ", "change_in_the_relaxed_work_eV_per_guest": {"r2SCAN": -0.15, "PBEsol": -0.17, "RPBE": -0.18, "r2SCAN+rVV10": -0.14}, "agreement_on_that_change": "The methods agree on the sign. They span 0.04 eV, or 25% of their mean size.", "change_in_the_relaxed_work_percent": {"r2SCAN": -1.2, "PBEsol": -1.3, "RPBE": -1.6, "r2SCAN+rVV10": -1.0}, "change_in_the_rigid_work_eV_per_guest": {"r2SCAN": -0.17, "PBEsol": -0.2, "RPBE": -0.18, "r2SCAN+rVV10": -0.16}, "change_in_the_peak_traction_percent": {"r2SCAN": 2.2, "PBEsol": 0.6, "RPBE": 0.7, "r2SCAN+rVV10": 2.2}, "agreement_on_the_traction's_change": "A method is within 1.5 percentage points of zero, so the sign is unsure. The methods span 1.6 percentage points, or 112% of their mean size.", "relaxed_work_of_separation_J_per_m2": {"with_guests": {"r2SCAN": 4.87, "PBEsol": 5.21, "RPBE": 4.28, "r2SCAN+rVV10": 5.42}, "clean": {"r2SCAN": 4.93, "PBEsol": 5.27, "RPBE": 4.35, "r2SCAN+rVV10": 5.48}}, "peak_traction_GPa": {"with_guests": {"r2SCAN": 36.1, "PBEsol": 36.1, "RPBE": 32.4, "r2SCAN+rVV10": 37.1}, "clean": {"r2SCAN": 35.4, "PBEsol": 35.8, "RPBE": 32.2, "r2SCAN+rVV10": 36.3}}, "cut": {"bonds_broken_in_the_cell": "8 Mo–Si of 2.62 Å, 16 Si–Si of 2.63 Å", "outermost_atoms": "4 Si on both faces", "gap_between_its_atomic_planes_ang": 1.33}, "perfect_crystal_r2SCAN": {"space_group": "I4/mmm (139)", "conventional_cell_to_which_the_indices_refer": {"a_ang": 3.202, "c_ang": 7.817}, "atoms": [{"element": "Si", "neighbours_ang": "1 Si at 2.575, 4 Mo at 2.605, 1 Mo at 2.621, 4 Si at 2.628", "bader_charge_e": -0.05}, {"element": "Mo", "neighbours_ang": "8 Si at 2.605, 2 Si at 2.621", "bader_charge_e": 0.09}]}, "guest_in_the_crystal_r2SCAN": {"distance_from_the_cut's_middle_ang": 1.95, "neighbours_ang": "10 Si at 2.609", "bader_charge_e": -0.76, "expansion_along_the_normal_ang": -0.04, "starts_on_the_coarser_mesh": [{"start": "one of the search's", "ended": "as the one given"}], "structure": {"cell_ang": [[6.404, 0.0, 0.0], [0.0, 6.404, 0.0], [-1.601, -1.601, 11.688]], "atoms_ang": ["Si 0.000 0.001 0.662", "Mo 1.596 -1.606 1.941", "Si 0.000 0.000 3.232", "Si 1.601 -1.601 4.561", "Mo 3.206 -3.207 5.851", "Si 1.601 -1.601 7.120", "Si 3.199 -3.199 8.454", "Si 3.199 -3.199 11.026", "Si 0.000 3.202 0.668", "Mo 1.597 1.606 1.941", "Si 0.000 3.202 3.237", "Si 1.601 1.601 4.560", "Mo 3.207 0.005 5.851", "Si 1.600 1.601 7.130", "Si 3.199 -0.003 8.453", "Mo 4.803 -1.601 9.740", "Si 3.199 -0.003 11.026", "Si 3.202 0.000 0.672", "Mo 4.808 -1.605 1.941", "Si 3.202 0.000 3.231", "Si 4.804 -1.601 4.560", "Mo 6.400 -3.206 5.852", "Si 4.803 -1.602 7.130", "Si 6.407 -3.199 8.455", "Mo 8.005 -4.803 9.740", "Si 6.407 -3.199 11.027", "Si 3.203 3.202 0.662", "Mo 4.807 1.605 1.940", "Si 3.202 3.202 3.232", "Si 4.803 1.601 4.555", "Mo 6.399 0.004 5.851", "Si 4.803 1.601 7.124", "Si 6.407 -0.003 8.454", "Mo 8.005 -1.601 9.740", "Si 6.407 -0.003 11.026", "Re 4.803 -4.803 9.740"]}}, "guest_on_a_face_r2SCAN": {"face": "upper", "height_over_the_host's_outermost_atom_ang": -1.29, "neighbours_ang": "1 Si at 2.520, 4 Si at 2.554, 4 Si at 2.594", "bader_charge_e": -0.84, "work_function_eV": 4.59, "starts_on_the_coarser_mesh": [{"start": "one of the search's", "ended": "as the one given"}], "structure": {"cell_ang": [[6.404, 0.0, 0.0], [0.0, 6.404, 0.0], [0.0, 0.0, 22.9]], "atoms_ang": ["Si 0.000 0.001 6.356", "Mo 1.602 -1.601 7.574", "Si 0.001 -0.001 8.844", "Si 1.602 -1.601 10.159", "Mo 3.203 -3.203 11.446", "Si 1.602 -1.601 12.734", "Si 3.184 -3.183 14.039", "Si 3.246 -3.246 16.545", "Si 0.000 3.201 6.356", "Mo 1.602 1.601 7.573", "Si 0.001 3.202 8.844", "Si 1.602 1.601 10.159", "Mo 3.203 0.000 11.446", "Si 1.602 1.601 12.734", "Si 3.184 -0.020 14.039", "Mo 4.804 -1.601 15.323", "Si 3.246 0.043 16.545", "Si 3.204 0.001 6.356", "Mo 4.804 -1.601 7.573", "Si 3.203 -0.001 8.844", "Si 4.804 -1.601 10.159", "Mo 6.405 -3.203 11.446", "Si 4.804 -1.601 12.734", "Si 6.425 -3.183 14.039", "Mo 8.006 -4.804 15.323", "Si 6.362 -3.246 16.545", "Si 3.204 3.201 6.356", "Mo 4.804 1.601 7.575", "Si 3.203 3.202 8.844", "Si 4.804 1.601 10.159", "Mo 6.405 0.000 11.446", "Si 4.804 1.601 12.734", "Si 6.425 -0.020 14.039", "Mo 8.006 -1.601 15.321", "Si 6.362 0.043 16.545", "Re 4.804 -4.804 15.253"]}}, "clean_slab_r2SCAN": {"work_function_eV": 4.6, "largest_move_from_the_crystal's_sites_ang": 0.11}, "rigid_opening_with_guests_r2SCAN": {"columns": ["opening_ang", "energy_J_per_m2", "traction_GPa"], "rows": ["0 | 0.0 | -0.18", "0.25 | 0.408 | 28.0", "0.45 | 1.056 | 35.3", "0.57 | 1.487 | 36.1", "0.65 | 1.776 | 35.8", "0.9 | 2.631 | 31.8", "1.4 | 3.876 | 17.4", "2.2 | 4.632 | 4.64", "apart | 4.971 | –"]}, "rigid_opening_clean_r2SCAN": {"columns": ["opening_ang", "energy_J_per_m2", "traction_GPa"], "rows": ["0 | 0.0 | 0.0", "0.25 | 0.401 | 27.4", "0.45 | 1.034 | 34.5", "0.58 | 1.489 | 35.4", "0.65 | 1.736 | 35.1", "0.9 | 2.577 | 31.8", "1.4 | 3.857 | 18.7", "2.2 | 4.687 | 5.09", "apart | 5.039 | –"]}, "run_times": ["r²SCAN relaxation of the crystal, in VASP (3 atoms): 440 s on 16 vCPUs (AMD EPYC).", "a search of cuts and their faces on the learned potential PET-MAD (9 atoms): 59 s on 16 vCPUs (Intel Xeon).", "r²SCAN relaxation of a slab, in VASP (9 atoms): 159 s on 16 vCPUs (Intel Xeon).", "r²SCAN trial of moments, in VASP (9 atoms): 284 s on 16 vCPUs (AMD EPYC).", "r²SCAN relaxation of a slab, from a shake, in VASP (9 atoms): 330 s on 16 vCPUs (AMD EPYC).", "a search of faces in a wider cell on the learned potential PET-MAD (36 atoms): 459 s on 16 vCPUs (AMD EPYC).", "r²SCAN relaxation of a slab, in VASP, 2 runs (36 atoms): 299 to 929 s each on 32 vCPUs (AMD EPYC).", "r²SCAN trial of moments, in VASP, 3 runs (36 atoms): 780 to 1,728 s each on 32 vCPUs (AMD EPYC).", "r²SCAN relaxation of a slab, from a shake, in VASP (36 atoms): 1,895 s on 32 vCPUs (AMD EPYC).", "a search of a guest's sites on the learned potential PET-MAD (36 atoms): 63 s on 16 vCPUs (Intel Xeon).", "r²SCAN single point of the closed cell, in VASP, 3 runs (36 atoms): 225 to 802 s each on 32 vCPUs (AMD EPYC, Intel Xeon).", "r²SCAN single point of a slab, in VASP, 4 runs (36 atoms): 482 to 3,979 s each on 32 vCPUs (AMD EPYC, Intel Xeon).", "r²SCAN single point of a partly opened cut, in VASP, 14 runs (36 atoms): 492 to 891 s each on 32 vCPUs (AMD EPYC, Intel Xeon).", "PBEsol relaxation of the crystal, in VASP (3 atoms): 74 s on 16 vCPUs (AMD EPYC).", "PBEsol single point of the closed cell, in VASP, 2 runs (36 atoms): 348 to 421 s each on 32 vCPUs (AMD EPYC, Intel Xeon).", "PBEsol single point of a slab, in VASP, 4 runs (36 atoms): 260 to 663 s each on 32 vCPUs (AMD EPYC).", "PBEsol single point of a partly opened cut, in VASP, 2 runs (36 atoms): 374 to 615 s each on 32 vCPUs (AMD EPYC).", "RPBE relaxation of the crystal, in VASP (3 atoms): 117 s on 16 vCPUs (AMD EPYC).", "RPBE single point of the closed cell, in VASP, 2 runs (36 atoms): 293 to 337 s each on 32 vCPUs (AMD EPYC, Intel Xeon).", "RPBE single point of a slab, in VASP, 4 runs (36 atoms): 319 to 747 s each on 32 vCPUs (AMD EPYC, Intel Xeon).", "RPBE single point of a partly opened cut, in VASP, 2 runs (36 atoms): 376 to 559 s each on 32 vCPUs (AMD EPYC, Intel Xeon).", "r²SCAN+rVV10 single point of the closed cell, in VASP, 2 runs (36 atoms): 371 to 576 s each on 32 vCPUs (AMD EPYC, Intel Xeon).", "r²SCAN+rVV10 single point of a slab, in VASP, 4 runs (36 atoms): 496 to 1,027 s each on 32 vCPUs (AMD EPYC).", "r²SCAN+rVV10 single point of a partly opened cut, in VASP, 2 runs (36 atoms): 539 to 942 s each on 32 vCPUs (AMD EPYC).", "r²SCAN relaxation of the crystal with its guest, in VASP (36 atoms): 457 s on 32 vCPUs (AMD EPYC)."]}